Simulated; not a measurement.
{"material": "Pnma NiSi(001) on Pbcn BiVO₄(010)", "family": "metals on semiconductors and insulators", "design": {"substrate": "BiVO4 Pbcn", "film": "NiSi", "fit": 1}, "method": "One abrupt interface between two stoichiometric slabs in vacuum, at 0 K, with the film strained to the substrate. Indices are on the axes of each space group's standard setting. Each crystal was relaxed beforehand in r²SCAN+rVV10 in VASP. The learned potential PET-MAD ranked its faces and endings, and with D3 chose the arrangement, and but for magnetic metals and some other magnets set the film's thinning and inner displacements and each slab's far face, which DFT holds as they are. r²SCAN+rVV10 in our DFT code (PAW, 480 eV, dipole correction) relaxed up to 6 Å on each side of the interface, and the same atoms of each slab alone, for up to three pairs of endings. The values are those of the pair with the highest work of separation less the cost of its two cuts, which is the potential's less what the bare slabs gain in DFT. Band edges are those of the unstrained bulk crystals in HSE06, plus any spin–orbit shift, lined up by the atoms' potentials in each slab's middle, and followed to the interface along any field there. The spin–orbit shifts of BiVO₄ are HSE06's own, on that build. They're how far the whole zone's edges move, against the mean potential, when the coupling is turned on.", "check_against_measurements": {"summary": "The barriers were compared with published measurements on 249 pairs, whatever face was measured and with a pair's two barriers related by its measured gap, and were 0.45 eV off for electrons and 0.53 for holes (root mean square), with the largest misses on wide gaps. Their differences between two substrates under one metal beat predicting none, though for electrons only narrowly without the gaps of over 5 eV, but those between two metals on one substrate didn't: they were 0.44 eV off against 0.38, though 70% of those measured at 0.2 eV or more had the right sign. The works were compared with those of 62 pairs, mostly from liquid drops on ceramics or glass and then raised by 28% (the median by which the solid metals' calculated surface energies exceed their liquids' measured surface tensions), and were 0.76 J/m² too high on average, most of all on nitrides, SiC and diamond, and their differences were worse than predicting none (1.04 against 0.54 J/m²). The dipole is unchecked. Where two metals' barriers were calculated to differ by 0.65 eV or more, the measured difference was typically a third of that, so a ranking of metals is the calculation's, and may not hold in real contacts. The 25 electron barriers that were calculated at 0.6 eV or less, with 1.5 eV or more for holes, were 0.5 eV too low on average. About a fifth of the library was added after this comparison: most of its magnets, ordered alloys and semimetals, every crystal of over 24 atoms, and those with Pr, Nd or a noble gas. Eleven electron barriers with those metals, seven of them Cr's, were then 0.77 eV off, or 0.43 without Cr on BN, which was 2.2 eV too low. Three more were stopped unfinished.", "properties": {"electron barrier": {"bar": "missed, with an error in a change of substrate of 0.63 eV, against a bar of 0.40 and 1.31 for predicting no change", "least_change_taken_as_resolved": "0.65 eV"}, "hole barrier": {"bar": "missed, with an error in a change of substrate of 0.80 eV, against a bar of 0.40 and 1.71 for predicting no change", "least_change_taken_as_resolved": "0.8 eV"}}, "failed": {"a barrier's change between two metals on one substrate": "an error of 0.44 eV, against a bar of 0.40 and 0.38 for predicting no change", "work of separation": "an error in a change of 1.04 J/m², against a bar of 0.45 and 0.54 for predicting no change"}}, "known_limit": "Against measurements of liquid metals on crystals with a gap, this method's works of separation did worse than predicting no change. They are those of ideal, clean faces, and can be many times the measured ones, above all on diamond, SiC and nitrides.", "warnings": ["Nothing tests how far the two crystals would react in time, or whether this interface could be grown. Other faces, endings or oxygen contents can give very different values."], "caution": "Some of these results are doubtful; see the notes after them.", "substrate": {"formula": "BiVO4", "space_group": "Pbcn", "lattice_lengths_A": [5.014, 11.925, 5.257], "face": "(010)", "cells_in_the_ending": 1, "outer_planes_before_relaxing": "O₂, BiV at 1.0 Å, O₂ at 1.9 Å, O₂ at 2.7 Å", "on_the_relaxed_bare_face": "each element's outermost atom lies at a depth of 0.0 Å for O, 1.0 Å for V and 1.0 Å for Bi", "hse06_gap_eV": 3.38, "r2scan_rvv10_gap_without_spin_orbit_coupling_eV": 2.7, "spin_orbit_coupling_included": true, "bare_ionisation_energy_eV": 8.1, "bare_electron_affinity_eV": 4.72}, "film": {"formula": "NiSi", "space_group": "Pnma", "lattice_lengths_A": [5.109, 3.329, 5.567], "face": "(001)", "cells_in_the_ending": 1, "outer_planes_before_relaxing": "Si, Ni at 0.6 Å, Ni at 1.3 Å, Si at 1.9 Å", "on_the_relaxed_bare_face": "each element's outermost atom lies at a depth of 0.0 Å for Si and 0.6 Å for Ni", "note": "The lattice lengths are the unstrained crystal's, and the bare levels the strained film's.", "bare_work_function_eV": 4.5}, "fit": "3 cells of NiSi(001) on 2 of BiVO₄(010), with [100] along [001], in 52.7 Å² and 156 atoms; the film is strained by +2.9% and +0.4% in the plane and −1.7% along its normal", "values": {"electron_barrier_eV": 0.4, "hole_barrier_eV": 2.98, "work_of_separation_J_per_m2": 1.64, "shortest_distance_across_A": 1.68, "interface_dipole_eV": -0.62}, "standard_errors": {}, "definitions": {"electron_barrier_eV": "The substrate's conduction edge less the Fermi level.", "hole_barrier_eV": "The Fermi level less the substrate's valence edge.", "work_of_separation_J_per_m2": "The energy to part the interface into two relaxed slabs, with the film still strained.", "shortest_distance_across_A": "The shortest distance between an atom of the substrate and one of the film.", "interface_dipole_eV": "How far joining raises the film's levels against the substrate's, from where a common vacuum level puts them."}, "search": ["the learned potential PET-MAD, with D3's dispersion, relaxed 32 placings, and has a work of separation of 1.61 J/m² for this one", "BiVO₄ ends, before relaxing and in one cell of its face, in O₂, BiV at 1.0 Å, O₂ at 1.9 Å, O₂ at 2.7 Å", "NiSi ends, before relaxing and in one cell of its face, in Si, Ni at 0.6 Å, Ni at 1.3 Å, Si at 1.9 Å"], "other_endings": [], "bonding": "shortest distance across 1.68 Å (Si–O, the film's atom first); contacts within 1.17 times their covalent radii and 0.7 Å of both atoms' shortest: Si–O 5.7 per nm² at 1.68–1.72 Å, Ni–O 1.9 per nm² at 2.14 Å, Ni–Bi 3.8 per nm² at 2.58–2.78 Å", "structure": {"cell_A": [[0.0, 5.257, 0.0], [-10.028, 0.0, 0.0], [0.0, 0.0, 50.4]], "symbols": "O O Bi V O O O O V Bi O O O O Bi V O O O O V Bi O O O O Bi V O O O O V Bi O O O O Bi V O O O O V Bi O O O O Bi V O O O O V Bi O O O O Bi V O O O O V Bi O O O O Bi V O O O O V Bi O O O O Bi V O O O O V Bi O O Si Ni Ni Si Si Ni Ni Si Si Ni Ni Si Si Ni Ni Si Si Ni Ni Si Si Ni Ni Si Si Ni Ni Si Si Ni Ni Si Si Ni Ni Si Si Ni Ni Si Si Ni Ni Si Si Ni Ni Si Si Ni Ni Si Si Ni Ni Si Si Ni Ni Si", "substrate_atoms": 96, "positions_from_the_learned_potential_A": [[-1.75, 0.2, 6.96], [-3.27, 2.43, 6.97], [-5.01, 3.94, 7.94], [-2.51, 1.31, 7.92], [-1.23, 2.21, 8.83], [-3.78, 0.42, 8.83], [-3.81, 3.08, 9.68], [-1.2, 4.8, 9.68], [-2.51, 3.94, 10.52], [-5.01, 1.32, 10.63], [-3.22, 5.05, 11.55], [-1.79, 2.84, 11.55], [-4.28, 2.41, 12.91], [-0.74, 0.21, 12.91], [-2.51, 3.94, 13.8], [-5.01, 1.31, 13.95], [-3.74, 0.44, 14.81], [-1.28, 2.19, 14.81], [-1.28, 4.82, 15.62], [-3.74, 3.07, 15.62], [-5.01, 3.94, 16.47], [-2.51, 1.31, 16.63], [-0.74, 2.84, 17.52], [-4.28, 5.04, 17.52], [-1.77, 0.21, 18.87], [-3.24, 2.41, 18.87], [-5.01, 3.94, 19.76], [-2.51, 1.31, 19.92], [-1.23, 2.19, 20.77], [-3.79, 0.44, 20.77], [-3.79, 3.07, 21.58], [-1.23, 4.82, 21.58], [-2.51, 3.94, 22.44], [-5.01, 1.31, 22.59], [-3.24, 5.04, 23.48], [-1.77, 2.84, 23.48], [-4.23, 2.32, 24.82], [-0.68, 0.13, 24.87], [-2.54, 3.95, 25.58], [-5.12, 1.36, 25.89], [-3.99, 0.47, 27.0], [-1.49, 2.21, 26.52], [-1.41, 5.02, 27.51], [-3.83, 3.15, 27.4], [-4.77, 4.34, 28.3], [-2.57, 1.55, 28.41], [-1.17, 3.36, 29.48], [-3.97, 0.03, 29.55], [-6.76, 0.2, 6.96], [-8.29, 2.43, 6.97], [-10.03, 3.94, 7.94], [-7.52, 1.31, 7.92], [-6.24, 2.21, 8.83], [-8.8, 0.42, 8.83], [-8.83, 3.08, 9.68], [-6.21, 4.8, 9.68], [-7.52, 3.94, 10.52], [-0.0, 1.32, 10.63], [-8.24, 5.05, 11.55], [-6.81, 2.84, 11.55], [-9.29, 2.41, 12.91], [-5.75, 0.21, 12.91], [-7.52, 3.94, 13.8], [0.0, 1.31, 13.95], [-8.75, 0.44, 14.81], [-6.29, 2.19, 14.81], [-6.29, 4.82, 15.62], [-8.75, 3.07, 15.62], [0.0, 3.94, 16.47], [-7.52, 1.31, 16.63], [-5.75, 2.84, 17.52], [-9.29, 5.04, 17.52], [-6.78, 0.21, 18.87], [-8.26, 2.41, 18.87], [0.0, 3.94, 19.76], [-7.52, 1.31, 19.92], [-6.24, 2.19, 20.77], [-8.8, 0.44, 20.77], [-8.8, 3.07, 21.58], [-6.24, 4.82, 21.58], [-7.52, 3.94, 22.44], [0.0, 1.31, 22.59], [-8.26, 5.04, 23.48], [-6.78, 2.84, 23.48], [-9.18, 2.26, 24.99], [-5.78, 0.11, 24.95], [-7.55, 3.92, 25.71], [-0.06, 1.24, 25.98], [-9.02, 0.34, 27.07], [-6.42, 2.23, 26.54], [-6.32, 4.7, 27.82], [-9.19, 3.07, 27.6], [-9.98, 4.33, 28.27], [-7.14, 1.71, 29.76], [-5.14, 3.01, 29.65], [-9.1, 4.95, 29.76], [-8.28, 1.16, 43.44], [-6.61, 2.66, 43.1], [-6.61, 0.09, 42.43], [-8.28, 3.74, 41.98], [-6.61, 1.83, 40.95], [-8.28, 0.2, 40.44], [-8.28, 2.86, 39.76], [-6.61, 4.51, 39.19], [-8.28, 1.13, 38.28], [-6.61, 2.78, 37.73], [-6.61, 0.16, 37.03], [-8.28, 3.76, 36.47], [-6.6, 1.86, 35.55], [-8.31, 0.22, 35.0], [-8.28, 2.82, 34.35], [-6.62, 4.47, 33.82], [-8.33, 1.05, 32.82], [-6.79, 2.75, 32.29], [-6.54, 0.07, 31.69], [-8.3, 4.06, 31.04], [-1.6, 1.16, 43.44], [-9.95, 2.66, 43.1], [-9.95, 0.09, 42.43], [-1.6, 3.74, 41.98], [-9.95, 1.83, 40.95], [-1.6, 0.2, 40.44], [-1.6, 2.86, 39.76], [-9.95, 4.51, 39.19], [-1.6, 1.13, 38.28], [-9.95, 2.78, 37.73], [-9.95, 0.16, 37.03], [-1.6, 3.76, 36.47], [-9.96, 1.87, 35.56], [-1.61, 0.23, 34.96], [-1.58, 2.84, 34.31], [-9.97, 4.47, 33.76], [-1.64, 1.19, 32.74], [-9.78, 2.78, 32.28], [-0.09, 0.1, 31.63], [-1.51, 3.62, 31.08], [-4.94, 1.16, 43.44], [-3.27, 2.66, 43.1], [-3.27, 0.09, 42.43], [-4.94, 3.74, 41.98], [-3.27, 1.83, 40.95], [-4.94, 0.2, 40.44], [-4.94, 2.86, 39.76], [-3.27, 4.51, 39.19], [-4.94, 1.13, 38.28], [-3.27, 2.78, 37.73], [-3.27, 0.16, 37.03], [-4.94, 3.76, 36.47], [-3.27, 1.88, 35.55], [-4.91, 0.22, 34.98], [-4.95, 2.84, 34.3], [-3.26, 4.48, 33.72], [-4.89, 1.18, 32.75], [-3.24, 2.76, 32.28], [-3.28, 5.25, 31.54], [-5.0, 3.64, 31.21]], "relaxed_positions_A": [[-1.75, 0.2, 6.96], [-3.27, 2.43, 6.97], [-5.01, 3.94, 7.94], [-2.51, 1.31, 7.92], [-1.23, 2.21, 8.83], [-3.78, 0.42, 8.83], [-3.81, 3.08, 9.68], [-1.2, 4.8, 9.68], [-2.51, 3.94, 10.52], [-5.01, 1.32, 10.63], [-3.22, 5.05, 11.55], [-1.79, 2.84, 11.55], [-4.28, 2.41, 12.91], [-0.74, 0.21, 12.91], [-2.51, 3.94, 13.8], [-5.01, 1.31, 13.95], [-3.74, 0.44, 14.81], [-1.28, 2.19, 14.81], [-1.28, 4.82, 15.62], [-3.74, 3.07, 15.62], [-5.01, 3.94, 16.47], [-2.51, 1.31, 16.63], [-0.74, 2.84, 17.52], [-4.28, 5.04, 17.52], [-1.77, 0.21, 18.87], [-3.24, 2.41, 18.87], [-5.01, 3.94, 19.76], [-2.51, 1.31, 19.92], [-1.23, 2.19, 20.77], [-3.79, 0.44, 20.77], [-3.79, 3.07, 21.58], [-1.23, 4.82, 21.58], [-2.51, 3.94, 22.44], [-5.01, 1.31, 22.59], [-3.24, 5.04, 23.48], [-1.77, 2.84, 23.48], [-4.26, 2.31, 24.81], [-0.71, 0.14, 24.8], [-2.53, 3.95, 25.65], [-5.12, 1.33, 25.88], [-3.96, 0.44, 26.95], [-1.45, 2.22, 26.53], [-1.38, 5.02, 27.42], [-3.77, 3.15, 27.43], [-4.78, 4.33, 28.29], [-2.54, 1.51, 28.42], [-1.14, 3.36, 29.41], [-3.98, 0.07, 29.5], [-6.76, 0.2, 6.96], [-8.29, 2.43, 6.97], [-10.03, 3.94, 7.94], [-7.52, 1.31, 7.92], [-6.24, 2.21, 8.83], [-8.8, 0.42, 8.83], [-8.83, 3.08, 9.68], [-6.21, 4.8, 9.68], [-7.52, 3.94, 10.52], [-0.0, 1.32, 10.63], [-8.24, 5.05, 11.55], [-6.81, 2.84, 11.55], [-9.29, 2.41, 12.91], [-5.75, 0.21, 12.91], [-7.52, 3.94, 13.8], [0.0, 1.31, 13.95], [-8.75, 0.44, 14.81], [-6.29, 2.19, 14.81], [-6.29, 4.82, 15.62], [-8.75, 3.07, 15.62], [0.0, 3.94, 16.47], [-7.52, 1.31, 16.63], [-5.75, 2.84, 17.52], [-9.29, 5.04, 17.52], [-6.78, 0.21, 18.87], [-8.26, 2.41, 18.87], [0.0, 3.94, 19.76], [-7.52, 1.31, 19.92], [-6.24, 2.19, 20.77], [-8.8, 0.44, 20.77], [-8.8, 3.07, 21.58], [-6.24, 4.82, 21.58], [-7.52, 3.94, 22.44], [0.0, 1.31, 22.59], [-8.26, 5.04, 23.48], [-6.78, 2.84, 23.48], [-9.21, 2.24, 24.96], [-5.78, 0.12, 24.9], [-7.53, 3.92, 25.84], [-0.07, 1.21, 25.94], [-9.01, 0.31, 27.0], [-6.4, 2.19, 26.59], [-6.33, 4.71, 27.72], [-9.08, 3.06, 27.58], [-9.95, 4.29, 28.23], [-7.13, 1.66, 29.7], [-5.17, 3.06, 29.63], [-9.03, 4.93, 29.68], [-8.29, 1.16, 43.44], [-6.62, 2.66, 43.1], [-6.62, 0.09, 42.43], [-8.29, 3.74, 41.99], [-6.62, 1.84, 40.95], [-8.3, 0.2, 40.45], [-8.29, 2.86, 39.77], [-6.62, 4.51, 39.2], [-8.29, 1.13, 38.29], [-6.62, 2.79, 37.73], [-6.62, 0.16, 37.03], [-8.29, 3.76, 36.47], [-6.61, 1.86, 35.56], [-8.31, 0.22, 35.01], [-8.27, 2.82, 34.34], [-6.64, 4.49, 33.78], [-8.36, 1.03, 32.8], [-6.87, 2.76, 32.24], [-6.58, 0.09, 31.68], [-8.32, 4.09, 31.0], [-1.61, 1.16, 43.44], [-9.97, 2.66, 43.1], [-9.97, 0.09, 42.43], [-1.61, 3.74, 41.99], [-9.97, 1.84, 40.95], [-1.61, 0.2, 40.45], [-1.61, 2.86, 39.77], [-9.97, 4.51, 39.2], [-1.61, 1.13, 38.29], [-9.97, 2.79, 37.73], [-9.97, 0.16, 37.03], [-1.61, 3.76, 36.47], [-9.97, 1.88, 35.55], [-1.64, 0.23, 34.96], [-1.6, 2.86, 34.31], [-9.97, 4.47, 33.78], [-1.65, 1.28, 32.67], [-9.76, 2.81, 32.25], [-0.14, 0.08, 31.68], [-1.5, 3.6, 31.03], [-4.95, 1.16, 43.44], [-3.28, 2.66, 43.1], [-3.28, 0.09, 42.43], [-4.95, 3.74, 41.99], [-3.28, 1.84, 40.95], [-4.95, 0.2, 40.45], [-4.95, 2.86, 39.77], [-3.28, 4.51, 39.2], [-4.95, 1.13, 38.29], [-3.28, 2.79, 37.73], [-3.28, 0.16, 37.03], [-4.95, 3.76, 36.47], [-3.29, 1.89, 35.53], [-4.9, 0.22, 34.96], [-4.99, 2.84, 34.28], [-3.26, 4.49, 33.68], [-4.88, 1.18, 32.69], [-3.27, 2.79, 32.23], [-3.21, 5.26, 31.5], [-5.04, 3.67, 31.21]], "largest_force_eV_per_A": 0.037}, "notes_on_the_results": {"warnings": ["The joined cell has rearranged, moving an atom of Bi in BiVO₄ by 1.3 Å, and another search could end elsewhere.", "The crystals have begun to react or mix, and the values include that. These atoms have lost at least half of their shortest bonds to their own crystal, and are bonded to the other: 1 Bi of BiVO₄ (from O to Ni).", "The comparison with measurements had no search of the whole zone, and took every spin–orbit shift from r²SCAN, so it doesn't test how the edges of BiVO₄ are found here."]}, "run_times": ["structure search with the learned potential PET-MAD and D3 (156 atoms): 262 s on 16 vCPUs (Intel Xeon).", "r²SCAN+rVV10 potentials and edges of a bulk crystal in our DFT code (24 atoms): 9 s on 16 vCPUs (AMD EPYC).", "HSE06 band edges of a bulk crystal in our DFT code (24 atoms): 12 s on 60 vCPUs (AMD EPYC).", "r²SCAN+rVV10 relaxation of a slab in our DFT code, 3 runs (60 to 156 atoms): 88 to 423 s each on 16 vCPUs (Intel Xeon).", "r²SCAN+rVV10 single point of a slab in our DFT code, 3 runs (60 to 156 atoms): 87 to 683 s each on 16 vCPUs (Intel Xeon).", "HSE06 band edges of BiVO₄, at listed points and over the zone, in our DFT code (24 atoms): 27 s on 16 vCPUs (AMD EPYC).", "HSE06 band edges of BiVO₄ over the zone, without and with spin–orbit coupling, each started from r²SCAN, in our DFT code (24 atoms): 334 s on 16 vCPUs (Intel Xeon)."]}